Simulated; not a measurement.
{"material": "P2₁/c LaVO₄(001) on P2₁/m PbTi₃O₇(001)", "family": "junctions of semiconductors and insulators", "design": {"substrate": "PbTi3O7", "film": "LaVO4", "fit": 1}, "method": "One abrupt interface between two stoichiometric slabs in vacuum, at 0 K, with the film strained to the substrate. Indices are on the axes of each space group's standard setting. Each crystal was relaxed beforehand in r²SCAN+rVV10 in VASP. The learned potential PET-MAD ranked its faces and endings, and with D3 chose the arrangement, and but for magnetic metals and some other magnets set the film's thinning and inner displacements and each slab's far face, which DFT holds as they are. r²SCAN+rVV10 in our DFT code (PAW, 480 eV, dipole correction) relaxed up to 6 Å on each side of the interface, and the same atoms of each slab alone, for up to three pairs of endings. The values are those of the pair with the highest work of separation less the cost of its two cuts, which is the potential's less what the bare slabs gain in DFT. Band edges are those of the unstrained bulk crystals in HSE06, plus any spin–orbit shift from r²SCAN in VASP, lined up by the atoms' potentials in each slab's middle, and followed to the interface along any field there.", "check_against_measurements": {"summary": "The valence offsets were compared with published measurements on 103 pairs, whatever face was measured, and the conduction offsets on 40, many of them derived from measured gaps. They were 0.91 and 0.93 eV off (root mean square). Half of the valence offsets were within 0.38 eV, but 19 missed by over 1 eV, and the worst by 3.9 eV. Sorted afterwards, those with a face that is said to be made neutral by a partly filled plane, or with a warning of a field, did no better than predicting no change, and those with a gap of over 6 eV were about 1.2 eV off. The work and the dipole are unchecked. About a fifth of the library was added after this comparison: most of its magnets, ordered alloys and semimetals, every crystal of over 24 atoms, and those with Pr, Nd or a noble gas.", "properties": {"valence offset": {"bar": "missed, with a mean error in a change of 0.92 eV, against a bar of 0.35 and 1.76 for predicting no change", "least_change_taken_as_resolved": "0.95 eV"}, "conduction offset": {"bar": "missed, with a mean error in a change of 0.70 eV, against a bar of 0.35 and 1.42 for predicting no change", "least_change_taken_as_resolved": "0.95 eV"}}}, "warnings": ["Nothing tests how far the two crystals would react in time, or whether this interface could be grown. Other faces, endings or oxygen contents can give very different values."], "substrate": {"formula": "PbTi3O7", "space_group": "P2_1/m", "lattice_lengths_A": [6.585, 3.808, 10.722], "face": "(001)", "cells_in_the_ending": 1, "outer_planes_before_relaxing": "O, TiO at 0.8 Å, O at 1.0 Å, Ti at 1.6 Å", "on_the_relaxed_bare_face": "each element's outermost atom lies at a depth of 0.0 Å for O, 0.7 Å for Ti and 5.8 Å for Pb", "hse06_gap_eV": 3.29, "r2scan_rvv10_gap_without_spin_orbit_coupling_eV": 2.32, "spin_orbit_coupling_included": true, "bare_ionisation_energy_eV": 7.19, "bare_electron_affinity_eV": 3.9}, "film": {"formula": "LaVO4", "space_group": "P2_1/c", "lattice_lengths_A": [6.707, 7.258, 8.361], "face": "(001)", "cells_in_the_ending": 1, "outer_planes_before_relaxing": "O, O₂ at 0.7 Å, LaV at 1.3 Å, LaO₂ at 1.6 Å", "on_the_relaxed_bare_face": "each element's outermost atom lies at a depth of 0.0 Å for O, 1.0 Å for V and 1.4 Å for La", "note": "The lattice lengths are the unstrained crystal's, and the bare levels the strained film's.", "hse06_gap_eV": 5.12, "r2scan_rvv10_gap_without_spin_orbit_coupling_eV": 3.9, "spin_orbit_coupling_included": true, "bare_ionisation_energy_eV": 8.57, "bare_electron_affinity_eV": 3.45}, "fit": "1 cell of LaVO₄(001) on 2 of PbTi₃O₇(001), with [100] along [100], in 50.1 Å² and 160 atoms; the film is strained by +4.9% and −1.8% in the plane and −0.9% along its normal", "values": {"valence_offset_eV": -2.12, "conduction_offset_eV": -0.29, "work_of_separation_J_per_m2": 1.24, "shortest_distance_across_A": 1.93, "interface_dipole_eV": -0.74, "alignment": "staggered (type II), with the lower conduction edge in LaVO₄ and the higher valence edge in PbTi₃O₇"}, "standard_errors": {}, "definitions": {"valence_offset_eV": "The film's valence edge less the substrate's.", "conduction_offset_eV": "The film's conduction edge less the substrate's.", "work_of_separation_J_per_m2": "The energy to part the interface into two relaxed slabs, with the film still strained.", "shortest_distance_across_A": "The shortest distance between an atom of the substrate and one of the film.", "interface_dipole_eV": "How far joining raises the film's levels against the substrate's, from where a common vacuum level puts them."}, "search": ["the learned potential PET-MAD, with D3's dispersion, relaxed 32 placings of 2 pairs of endings, and has a work of separation of 1.28 J/m² for this one", "PbTi₃O₇ ends, before relaxing and in one cell of its face, in O, TiO at 0.8 Å, O at 1.0 Å, Ti at 1.6 Å", "LaVO₄ ends, before relaxing and in one cell of its face, in O, O₂ at 0.7 Å, LaV at 1.3 Å, LaO₂ at 1.6 Å"], "other_endings": ["in the same DFT with PbTi₃O₇ ending in PbO, TiO at 0.9 Å, O at 1.3 Å, O₂ at 2.5 Å, which ranks 0.37 J/m² behind: valence offset −1.92 eV, conduction offset −0.08 eV, dipole +0.41 eV and work of separation 0.87 J/m², with a bare ionisation energy of 6.24 eV for PbTi₃O₇ and O–Ti nearest across (its joined cell's furthest atom, of O, moved 0.57 Å)"], "bonding": "shortest distance across 1.93 Å (O–Ti, the film's atom first); contacts within 1.17 times their covalent radii and 0.7 Å of both atoms' shortest: O–Ti 4.0 per nm² at 1.93–2.06 Å, La–O 2.0 per nm² at 2.37 Å", "structure": {"cell_A": [[0.0, 6.585, 0.0], [-7.616, 0.0, 0.0], [0.0, 0.0, 56.0]], "symbols": "O Pb Ti O O O O Ti Pb O O Ti O O Ti O O Ti O O Ti O O Pb Ti O O O O Ti Pb O O Ti O O Ti O O Ti O O Ti O O Pb Ti O O O O Ti Pb O O Ti O O Ti O O Ti O O Ti O O Pb Ti O O O O Ti Pb O O Ti O O Ti O O Ti O O Ti O O O O V La O O La V O O O O O O V La O O La V O O O O O O V La O O La V O O O O O O V La O O La V O O O O O O V La O O La V O O O O O O V La O O La V O O O", "substrate_atoms": 88, "positions_from_the_learned_potential_A": [[-0.95, 1.17, 7.49], [-2.86, 2.67, 7.74], [-0.96, 6.39, 8.69], [-2.86, 6.57, 8.98], [-0.95, 4.56, 8.65], [-2.86, 2.52, 10.05], [-0.96, 0.56, 10.51], [-2.86, 0.78, 10.78], [-0.95, 3.82, 10.9], [-2.86, 5.47, 11.5], [-2.86, 1.13, 12.67], [-2.86, 5.73, 13.29], [-2.86, 3.81, 13.58], [-0.95, 5.81, 13.7], [-2.86, 2.18, 14.26], [-0.95, 1.92, 14.72], [-2.86, 0.09, 15.17], [-0.95, 6.42, 15.63], [-2.86, 2.79, 16.2], [-0.95, 4.78, 16.31], [-0.95, 2.87, 16.6], [-0.95, 0.89, 17.22], [-0.95, 3.15, 18.4], [-2.86, 4.88, 18.65], [-0.95, 1.28, 19.18], [-2.86, 1.48, 19.47], [-0.95, 6.07, 19.67], [-2.86, 4.05, 20.84], [-0.95, 2.05, 21.04], [-2.86, 2.26, 21.33], [-0.95, 5.24, 21.86], [-2.86, 0.38, 22.11], [-2.84, 2.63, 23.26], [-2.85, 0.65, 23.91], [-2.86, 5.31, 24.15], [-0.95, 0.71, 24.32], [-2.84, 3.69, 24.84], [-0.95, 3.5, 25.33], [-2.86, 1.57, 25.76], [-0.96, 1.27, 26.31], [-2.84, 4.26, 26.75], [-0.96, 6.27, 27.04], [-0.97, 4.27, 27.2], [-0.99, 2.47, 27.79], [-4.76, 1.17, 7.49], [-6.67, 2.67, 7.74], [-4.76, 6.39, 8.69], [-6.67, 6.57, 8.98], [-4.76, 4.56, 8.65], [-6.67, 2.52, 10.05], [-4.76, 0.56, 10.51], [-6.67, 0.78, 10.78], [-4.76, 3.82, 10.9], [-6.67, 5.47, 11.5], [-6.67, 1.13, 12.67], [-6.66, 5.73, 13.29], [-6.66, 3.81, 13.58], [-4.76, 5.81, 13.7], [-6.66, 2.18, 14.26], [-4.76, 1.92, 14.72], [-6.66, 0.09, 15.17], [-4.76, 6.42, 15.63], [-6.66, 2.79, 16.2], [-4.76, 4.78, 16.31], [-4.76, 2.87, 16.6], [-4.76, 0.89, 17.22], [-4.76, 3.15, 18.4], [-6.66, 4.88, 18.65], [-4.76, 1.28, 19.18], [-6.66, 1.48, 19.47], [-4.76, 6.07, 19.67], [-6.66, 4.05, 20.84], [-4.76, 2.05, 21.04], [-6.66, 2.26, 21.33], [-4.76, 5.24, 21.86], [-6.66, 0.38, 22.11], [-6.69, 2.64, 23.27], [-6.68, 0.63, 23.91], [-6.67, 5.31, 24.19], [-4.76, 0.73, 24.27], [-6.69, 3.67, 24.85], [-4.76, 3.49, 25.27], [-6.67, 1.58, 25.76], [-4.76, 1.27, 26.23], [-6.68, 4.25, 26.83], [-4.76, 6.21, 26.88], [-4.75, 4.33, 27.05], [-4.78, 2.4, 27.71], [-2.71, 3.99, 48.51], [-1.19, 1.58, 47.82], [-6.11, 3.48, 47.98], [-2.46, 2.67, 47.47], [-2.47, 5.92, 47.12], [-7.57, 5.77, 47.07], [-3.79, 1.56, 47.24], [-6.33, 1.4, 46.78], [-6.31, 4.63, 46.79], [-2.07, 3.63, 46.07], [-4.93, 5.63, 46.47], [-6.59, 3.63, 45.42], [-0.55, 1.35, 45.11], [-2.43, 5.93, 44.63], [-5.33, 1.09, 44.58], [-1.11, 0.24, 43.97], [-1.08, 3.5, 43.89], [-3.74, 3.35, 43.7], [-7.52, 5.68, 43.57], [-4.94, 5.5, 43.49], [-4.97, 2.21, 43.33], [-1.56, 1.31, 42.75], [-6.29, 3.13, 42.75], [-4.53, 1.16, 42.1], [-2.94, 5.49, 41.89], [-1.18, 3.51, 41.24], [-5.91, 5.34, 41.24], [-2.5, 4.43, 40.65], [-2.55, 1.12, 40.5], [-7.51, 0.94, 40.35], [-3.74, 3.3, 40.26], [-6.36, 3.13, 40.13], [-6.28, 6.4, 39.97], [-2.04, 5.53, 39.42], [-4.96, 0.76, 39.4], [-6.75, 5.32, 38.74], [-0.72, 3.12, 38.53], [-2.51, 1.09, 37.88], [-5.43, 2.9, 37.86], [-1.18, 2.03, 37.31], [-1.12, 5.3, 37.14], [-3.73, 5.13, 37.01], [-7.57, 0.91, 36.93], [-4.92, 0.72, 36.78], [-4.97, 4.0, 36.62], [-1.56, 3.09, 36.03], [-6.29, 4.91, 36.03], [-4.53, 2.93, 35.38], [-2.94, 0.68, 35.18], [-1.18, 5.29, 34.53], [-5.91, 0.53, 34.53], [-2.5, 6.22, 33.92], [-2.55, 2.91, 33.81], [-7.56, 2.75, 33.68], [-3.72, 5.08, 33.56], [-6.43, 4.92, 33.46], [-6.36, 1.59, 33.27], [-2.1, 0.76, 32.69], [-5.0, 2.44, 32.66], [-6.94, 0.44, 32.17], [-0.94, 4.82, 31.79], [-2.44, 2.76, 30.72], [-5.41, 4.79, 31.3], [-1.07, 3.74, 30.49], [-1.06, 0.47, 30.38], [-3.65, 0.28, 30.31], [-7.39, 2.64, 30.47], [-4.93, 2.46, 30.07], [-4.96, 5.81, 30.03], [-1.12, 4.84, 29.16], [-6.23, 0.25, 29.57], [-4.49, 4.55, 28.95]], "relaxed_positions_A": [[-0.95, 1.17, 7.49], [-2.86, 2.67, 7.74], [-0.96, 6.39, 8.69], [-2.86, 6.57, 8.98], [-0.95, 4.56, 8.65], [-2.86, 2.52, 10.05], [-0.96, 0.56, 10.51], [-2.86, 0.78, 10.78], [-0.95, 3.82, 10.9], [-2.86, 5.47, 11.5], [-2.86, 1.13, 12.67], [-2.86, 5.73, 13.29], [-2.86, 3.81, 13.58], [-0.95, 5.81, 13.7], [-2.86, 2.18, 14.26], [-0.95, 1.92, 14.72], [-2.86, 0.09, 15.17], [-0.95, 6.42, 15.63], [-2.86, 2.79, 16.2], [-0.95, 4.78, 16.31], [-0.95, 2.87, 16.6], [-0.95, 0.89, 17.22], [-0.95, 3.15, 18.4], [-2.86, 4.88, 18.65], [-0.95, 1.28, 19.18], [-2.86, 1.48, 19.47], [-0.95, 6.07, 19.67], [-2.86, 4.05, 20.84], [-0.95, 2.05, 21.04], [-2.86, 2.26, 21.33], [-0.95, 5.24, 21.86], [-2.86, 0.38, 22.11], [-2.83, 2.63, 23.27], [-2.85, 0.66, 23.91], [-2.86, 5.32, 24.16], [-0.96, 0.71, 24.34], [-2.84, 3.7, 24.84], [-0.95, 3.5, 25.34], [-2.86, 1.59, 25.77], [-0.96, 1.28, 26.33], [-2.85, 4.28, 26.75], [-0.97, 6.29, 27.07], [-0.97, 4.28, 27.2], [-1.0, 2.47, 27.8], [-4.76, 1.17, 7.49], [-6.67, 2.67, 7.74], [-4.76, 6.39, 8.69], [-6.67, 6.57, 8.98], [-4.76, 4.56, 8.65], [-6.67, 2.52, 10.05], [-4.76, 0.56, 10.51], [-6.67, 0.78, 10.78], [-4.76, 3.82, 10.9], [-6.67, 5.47, 11.5], [-6.67, 1.13, 12.67], [-6.66, 5.73, 13.29], [-6.66, 3.81, 13.58], [-4.76, 5.81, 13.7], [-6.66, 2.18, 14.26], [-4.76, 1.92, 14.72], [-6.66, 0.09, 15.17], [-4.76, 6.42, 15.63], [-6.66, 2.79, 16.2], [-4.76, 4.78, 16.31], [-4.76, 2.87, 16.6], [-4.76, 0.89, 17.22], [-4.76, 3.15, 18.4], [-6.66, 4.88, 18.65], [-4.76, 1.28, 19.18], [-6.66, 1.48, 19.47], [-4.76, 6.07, 19.67], [-6.66, 4.05, 20.84], [-4.76, 2.05, 21.04], [-6.66, 2.26, 21.33], [-4.76, 5.24, 21.86], [-6.66, 0.38, 22.11], [-6.69, 2.64, 23.28], [-6.68, 0.65, 23.91], [-6.67, 5.32, 24.19], [-4.77, 0.74, 24.29], [-6.69, 3.68, 24.85], [-4.77, 3.49, 25.28], [-6.68, 1.59, 25.77], [-4.77, 1.27, 26.25], [-6.68, 4.27, 26.83], [-4.77, 6.22, 26.9], [-4.76, 4.34, 27.05], [-4.78, 2.41, 27.71], [-2.69, 3.98, 48.52], [-1.17, 1.58, 47.83], [-6.09, 3.47, 47.99], [-2.44, 2.67, 47.48], [-2.45, 5.92, 47.13], [-7.55, 5.77, 47.09], [-3.76, 1.56, 47.25], [-6.31, 1.39, 46.8], [-6.29, 4.62, 46.8], [-2.05, 3.62, 46.08], [-4.91, 5.63, 46.48], [-6.57, 3.63, 45.43], [-0.53, 1.35, 45.12], [-2.41, 5.92, 44.64], [-5.31, 1.08, 44.59], [-1.09, 0.24, 43.99], [-1.06, 3.5, 43.91], [-3.72, 3.35, 43.71], [-7.5, 5.68, 43.58], [-4.92, 5.5, 43.5], [-4.94, 2.21, 43.35], [-1.54, 1.31, 42.76], [-6.27, 3.13, 42.76], [-4.51, 1.15, 42.11], [-2.92, 5.49, 41.91], [-1.16, 3.51, 41.25], [-5.89, 5.33, 41.25], [-2.48, 4.43, 40.66], [-2.53, 1.12, 40.51], [-7.49, 0.93, 40.36], [-3.72, 3.3, 40.28], [-6.34, 3.13, 40.14], [-6.26, 6.4, 39.98], [-2.02, 5.52, 39.43], [-4.94, 0.75, 39.41], [-6.73, 5.32, 38.75], [-0.7, 3.11, 38.54], [-2.49, 1.09, 37.89], [-5.41, 2.9, 37.87], [-1.16, 2.03, 37.32], [-1.1, 5.3, 37.15], [-3.71, 5.13, 37.03], [-7.55, 0.9, 36.94], [-4.9, 0.72, 36.79], [-4.95, 3.99, 36.63], [-1.54, 3.09, 36.04], [-6.27, 4.91, 36.04], [-4.51, 2.93, 35.39], [-2.92, 0.68, 35.19], [-1.16, 5.29, 34.54], [-5.89, 0.53, 34.54], [-2.47, 6.22, 33.93], [-2.52, 2.91, 33.8], [-7.54, 2.75, 33.69], [-3.7, 5.08, 33.58], [-6.41, 4.92, 33.47], [-6.34, 1.58, 33.29], [-2.06, 0.76, 32.7], [-4.98, 2.43, 32.67], [-6.92, 0.44, 32.18], [-0.93, 4.82, 31.82], [-2.43, 2.76, 30.75], [-5.4, 4.8, 31.31], [-1.06, 3.75, 30.51], [-1.05, 0.49, 30.36], [-3.63, 0.29, 30.32], [-7.37, 2.66, 30.47], [-4.9, 2.47, 30.08], [-4.95, 5.82, 30.04], [-1.12, 4.84, 29.17], [-6.21, 0.26, 29.57], [-4.49, 4.56, 28.95]], "largest_force_eV_per_A": 0.071}, "notes_on_the_results": {"warnings": ["In the slab of LaVO₄, the elements' potentials have shifted from the bulk's by amounts that differ by 0.27 eV, and their mean places its edges."]}, "run_times": ["structure search with the learned potential PET-MAD and D3 (160 atoms): 519 s on 16 vCPUs (AMD EPYC).", "r²SCAN+rVV10 potentials and edges of a bulk crystal in our DFT code, 2 runs (22 to 24 atoms): 18 to 20 s each on 16 vCPUs (AMD EPYC).", "HSE06 band edges of a bulk crystal in our DFT code, 2 runs (22 to 24 atoms): 9 to 10 s each on 60 vCPUs (AMD EPYC).", "r²SCAN+rVV10 relaxation of a slab in our DFT code, 5 runs (72 to 160 atoms): 54 to 410 s each on 16 vCPUs (AMD EPYC).", "r²SCAN+rVV10 single point of a slab in our DFT code, 5 runs (72 to 160 atoms): 43 to 262 s each on 16 vCPUs (AMD EPYC, Intel Xeon)."]}